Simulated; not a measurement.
{"property": "local vibrational modes of a defect", "host": "monoclinic ZrO₂", "formula": "ZrO2", "defect": "C on a site of O paired with Nb on a site of Zr", "symbol": "C_O–Nb_Zr", "charge": "+3", "space_group_of_the_host": "P2_1/c", "series": ["Local modes of C on a site of O paired with another defect, in monoclinic ZrO₂", "Local modes of C_O–Nb_Zr in monoclinic ZrO₂, by charge", "Local modes of C_O–Nb_Zr(+3) across hosts"], "method": "Every value is calculated by DFT, and not measured, in the plane-wave PAW program VASP 6.6.1, and is in the meta-GGA r²SCAN unless it's under another method's name. The cell has 72 sites, on the lattice of r²SCAN in our DFT code, with one mean-value k-point, a cutoff of 500 eV and the PAW files C_GW_new, Nb_sv_GW, O_GW_new and Zr_sv_GW. Its charge has a uniform background, and its forces no correction for that. Each run began with a rough one in PBEsol, from neutral atoms, whose mismatch in charge can set off a BRMIX warning there. The form and spin that it starts from were the lowest at this charge in HSE06, in a search of many sites, shapes and spins in our DFT code, on an earlier build, in which this charge is stable for some Fermi levels. That leaves out states whose carrier spreads into the host's bands. Such a search misses a lower form in about 4% of cases. r²SCAN relaxed that start, and moved the light atom (C#1) by ±0.02 Å along three axes. The other force constants began as the perfect supercell's in r²SCAN, with guessed springs for new bonds. Those that a local mode needs were then calculated, by further moves along it, until at least 95% of it lay along calculated moves. That analysis is by our own code. To compare methods, the screened hybrid HSE06 and the GGAs PBEsol and RPBE were each set to relax the defect in that cell, and to move it there along the highest of those modes, up to three (only the highest of a degenerate set), allowing for a small change in their shape. All keep that one lattice. Each method's own would change its values. There is no dispersion term, spin–orbit coupling, temperature or zero-point expansion of the lattice.", "lab_check": "For modes of heavier atoms, r²SCAN passed a check against 45 measured lines in semiconductors, with none in an oxide. It found no mode for one. Its harmonic values of the rest were 2.0% off on average and 9% at worst, and its changes between defects in one host were 8% off, with the right sign in 269 of the 270 that were over 3%. HSE06 was about 2% off, and PBEsol and RPBE 3 to 4% too low. Over both H and heavier atoms, 45 isotope shifts were 4.6% off. Most of the measured lines were read in abstracts, reviews and tables, and no mode in a gap of the host's bands was among them.", "known_error": "In 95 defects in oxides, nitrides and other crystals with wide gaps, a cell of about twice this size changed local modes by 0.5% on average and 2.6% at most, but for one that relaxed otherwise. A 2×2×2 k-mesh changed those of about 120 defects by 0.2% on average and 3% at most. Harder PAW files at 950 eV changed 115 defects' modes by 0.5% on average and 7% at most. Moving every atom changed three defects' by at most 0.2%. A mode near a band's edge can count as local in one cell and not in another, and one can be missed if it's weakly localised, above all in a gap, or if it lies mostly on a displaced neighbour. Under 1,000 cm⁻¹ HSE06's values, which come from its forces, are now and then rough. ", "definitions": "A local mode here lies outside the perfect crystal's phonon bands (over 1% above their top, or in a gap and 2.5% clear of them), and has at least 30% of its kinetic energy on the light atoms and their neighbours. The defect's other atoms may have modes of their own, which are given apart, and only where they were calculated and lie over 2% above the bands. The point group is that of the atoms within about 3 Å of the defect, to 0.05 Å. Modes that it makes degenerate are given as one, at their mean, since the cell's shape and its k-points can split them, and can lower the point group too. Wavenumbers are harmonic unless they're called anharmonic, and are for each element's commonest isotope. Whether a mode shows in infrared absorption or Raman scattering isn't calculated. A light atom's force constants and own wavenumbers are with every other atom held, along its three principal axes, and aren't lines of a spectrum. Its quartiles are those of the wavenumbers among which its kinetic energy along that axis is shared once all atoms move. Inside the host's bands these are rough, since they rest mostly on the perfect crystal's force constants, and are no sharp lines. A small v is a vacancy.", "structure_in_r²SCAN": {"shape": "One C lies between the sites, with 2 O at 1.48 to 1.50 Å, 1 Nb at 2.03 Å and 2 Zr at 2.41 to 2.81 Å. One Nb lies 0.41 Å from a 7-fold site of Zr, with 6 O at 1.96 to 2.26 Å and 1 C at 2.03 Å. A 3-fold site of O is empty, 1.01 Å from the C and 2.35 Å from the Nb. Those two atoms are 2.03 Å apart.", "point_group": "C1", "atoms_Å": {"C#1": "0.000 0.000 0.000", "O#2": "-0.295 1.449 -0.029", "O#3": "0.456 -0.096 -1.421", "Nb#4": "1.792 0.946 0.074", "Zr#5": "-1.616 -1.750 0.368", "Zr#6": "-1.152 1.263 -2.227"}, "largest_force_left_eV/Å": 0.007}, "electrons_in_r²SCAN": {"net_spin_μB": 0, "least_gap_within_one_spin_at_the_k_point_eV": 2.37, "energies_of_other_net_spins_above_it_unrelaxed_eV": {"2 μB": 2.02}}, "top_of_the_host's_phonon_bands_in_r²SCAN": "806 cm⁻¹, from the force constants of a perfect cell of 144 sites. Those lack the long-range field of the longest longitudinal optical waves, which may lie higher, or in a gap. Without that field a gap among the optical bands can also close, and a mode in it then isn't listed.", "local_modes": [{"r²SCAN_wavenumber_cm⁻¹": 920, "degeneracy": 1, "lies": "14% above the host's phonon bands", "shares_of_its_kinetic_energy": {"C#1": 0.76, "O#2": 0.11, "O#3": 0.07, "Nb#4": 0.02}, "moves_for_a_longest_of_1": {"C#1": "0.57 0.74 -0.36", "O#2": "0.09 -0.32 0.03", "O#3": "-0.05 -0.01 0.26", "Nb#4": "-0.06 -0.02 0.00"}, "changes_of_bonds_with_those_moves": {"C#1–O#2": -0.95, "C#1–O#3": -0.72, "C#1–Nb#4": -0.9, "C#1–Zr#5": 0.99, "C#1–Zr#6": -0.39}, "isotopes_in_r²SCAN": [{"change": "¹³C in place of ¹²C at C#1", "wavenumber_cm⁻¹": 893, "shift_cm⁻¹": -26.8}], "by_method_cm⁻¹": {"r²SCAN": 920, "HSE06": 963, "PBEsol": 911, "RPBE": 906}, "methods'_range_as_%_of_their_mean": 6.2}], "light_atoms_in_r²SCAN": [{"atom": "C#1", "neighbours_Å": {"O#2": 1.479, "O#3": 1.496, "Nb#4": 2.028, "Zr#5": 2.411, "Zr#6": 2.808}, "principal_axes": [{"axis": "-0.73 -0.65 0.21", "force_constant_eV/Å²": 32.1, "own_wavenumber_cm⁻¹": 853, "quartiles_cm⁻¹": [800, 920, 920]}, {"axis": "-0.57 0.40 -0.72", "force_constant_eV/Å²": 20.2, "own_wavenumber_cm⁻¹": 676, "quartiles_cm⁻¹": [520, 750, 800]}, {"axis": "-0.38 0.64 0.66", "force_constant_eV/Å²": 9.81, "own_wavenumber_cm⁻¹": 472, "quartiles_cm⁻¹": [260, 360, 620]}]}], "bonds_by_method_Å": {"mean from C#1 to O#2 and O#3": {"r²SCAN": 1.487, "HSE06": 1.466, "PBEsol": 1.481, "RPBE": 1.496}}, "host_crystal": {"primitive_cell_Å": ["5.1534 0.0000 -0.0098", "0.0000 5.2249 0.0000", "-0.8617 0.0000 5.2606"], "supercell_matrices": {"72 sites": [[-1, 1, 1], [-1, -1, 1], [1, 0, 2]]}}, "run_times": ["r²SCAN relaxation, force constants and local modes, in VASP, in the small cell (72 atoms): 1,480 s on 16 vCPUs (AMD EPYC).", "HSE06 relaxation and displacements, in VASP, in the small cell (72 atoms): 2,798 s on 32 vCPUs (Intel Xeon).", "PBEsol relaxation and displacements, in VASP, in the small cell (72 atoms): 458 s on 16 vCPUs (AMD EPYC).", "RPBE relaxation and displacements, in VASP, in the small cell (72 atoms): 610 s on 16 vCPUs (AMD EPYC).", "r²SCAN single point at another spin, in VASP, in the small cell (72 atoms): 211 s on 16 vCPUs (Intel Xeon)."]}